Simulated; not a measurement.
{"formula": "NdSm3Cu2O8", "space_group": "P4mm", "property": "magnetic ground state among collinear orders", "method": {"name": "r²SCAN", "program": "our DFT code", "known_error": "On insulators without a U in our tests, it told rightly whether a magnet has a net moment or is an antiferromagnet in 124 of 135, missed measured ordered moments by 0.4 μB on average, and gave an order to 9 of 22 that really have none. Its competing phases and elements may have used any of our builds. Put on one zero, their energies agreed within 0.13 meV per atom in nine of ten, but about one magnetic run in fifty ended in another state."}, "notes": ["The moments are spins alone, and a site's is that within a sphere whose radius is about 0.4 of its atom's shortest bond.", "A label such as Cu1 counts that element's sites, in the structure's order.", "Nd and Sm are calculated as trivalent, with their 4f electrons held in the core, so those moments and levels are left out. Their PAW files are pslibrary's, regenerated with an added f projector that was set by agreement with VASP.", "Sm's empty 4f level may really lie below the conduction band, and narrow the gap."], "caution": "Some of these results are doubtful; see the notes after them.", "values": {"magnetic_order_without_4f_moments": "antiferromagnetic", "kind_of_order_is_decided_in_this_method": true, "net_moment_without_4f_moments_μB_per_formula_unit": 0.0, "site_moments_without_4f_moments_μB": {"Cu1": [0.48, -0.48], "Cu2": [0.48, -0.48]}, "list_of_orders": [{"order": "the ground state's order (spins opposed in all of the Cu1–Cu1 pairs at 3.91 Å, all of the Cu2–Cu2 pairs at 3.91 Å, half of the Cu1–Cu2 pairs at 6.60 Å and half at 6.69 Å)", "energy_meV_per_magnetic_atom": -53}, {"order": "spins opposed in all of the Cu1–Cu1 pairs at 3.91 Å, none of the Cu2–Cu2 pairs at 3.91 Å, half of the Cu1–Cu2 pairs at 6.60 Å and half at 6.69 Å (0.2 to 0.5 μB on Cu)", "energy_meV_per_magnetic_atom": -27}, {"order": "spins opposed in none of the Cu1–Cu1 pairs at 3.91 Å, all of the Cu2–Cu2 pairs at 3.91 Å, half of the Cu1–Cu2 pairs at 6.60 Å and half at 6.69 Å (0.2 to 0.5 μB on Cu)", "energy_meV_per_magnetic_atom": -26}, {"order": "parallel spins (0.1 μB on Cu)", "energy_meV_per_magnetic_atom": 0}]}, "structure": {"cell": {"a": 3.916, "c": 12.07}, "sites": [["Nd", "1a", 0, 0, 0], ["Sm", "1a", 0, 0, 0.3004], ["Sm", "1b", 0.5, 0.5, 0.4996], ["Sm", "1b", 0.5, 0.5, 0.7969], ["Cu", "1a", 0, 0, 0.6482], ["Cu", "1b", 0.5, 0.5, 0.1526], ["O", "2c", 0.5, 0, 0.152], ["O", "2c", 0.5, 0, 0.3999], ["O", "2c", 0.5, 0, 0.6481], ["O", "2c", 0.5, 0, 0.8963]], "relaxed_in": "r²SCAN", "starting_structure": "a guess, made by putting other elements into another crystal's structure, and relaxing or resizing it with learned potentials"}, "ground_state": {"method": "r²SCAN", "program": "our DFT code", "energy_above_hull_meV_per_atom": 1}, "notes_on_the_results": {"notes": ["By their coarse meshes of k-points, the list's energies can be several meV off.", "Spins are opposed in all of the Cu1–Cu1 pairs at 3.92 Å and in all of the Cu2–Cu2 pairs at 3.92 Å. The spins form alternating (110) layers, 2.8 Å apart. The pairs that O bridges at over 140° are Cu–O–Cu at 3.92 Å (180°), all opposed.", "This is the lowest state found from 11 collinear starts. The list's distances and energies, per Cu, are from rougher runs with fewer k-points, on the structure relaxed from parallel spins. With the two compared states relaxed and with the full k-points, this state lies 46 meV per Cu below the state without moments. The list leaves out further states, from 0.0 up. In the list, the states at −27, −26 and 0 are metals.", "Without a U, the gap in r²SCAN of a compound with moments on an open d shell can be several times too narrow."]}}